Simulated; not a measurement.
{"series": "Selective deposition: HfCp(NMe₂)₃ [(cyclopentadienyl)tris(dimethylamido)hafnium] on a layer of Hhfac [hexafluoroacetylacetone (enol)] on each surface", "what_changes": "the surface", "about": "These values are gathered from the members' own records, and the series may have further members that aren't given here. A pair of members is compared in the methods that have both. The methods disagree on it if two put it in opposite orders, each by more than any stated margin, and it's otherwise too close to tell if one is within that margin. Signs are counted likewise. A percentage is null where the mean size is within the margin. Agreement between methods doesn't show that they're right.", "quantities": [{"quantity": "the whole precursor's adsorption energy on the full layer, in eV", "methods_and_checks": ["Plane-wave PAW DFT on slabs in the DFT code. Learned potentials proposed the structures, r²SCAN+rVV10 converged them, and any other method is a single point on those. Energies have no zero-point terms. Each member has the fastest of its searched reactions, by transition-state theory at 250 °C and 10 Pa, so the sort can change along the series. A product can fall back until its by-product leaves, or until a further step uses it up, which is assumed to take a second. An H atom that splits off an arriving molecule on a metal is assumed not to return. The layer is one packing in a small periodic cell, on an ideal slab, and a missing molecule repeats in every cell. A real layer has a range of gaps, and boundaries and dirt, and can spread aside to make room. A co-reactant can also change it, as by hydrolysing a silane's remaining ligands. So these numbers don't say whether a real film grows. No barrier in a layer has been checked against a measurement. Forty cases on layers were searched again, from another seed and with twice the effort. In r²SCAN+rVV10, 76 bound states moved by 0.06 eV on average (5% of the binding), and three were lower by 0.2 to 0.9 eV. 126 reactions' tops moved by 0.15 eV (13% of their mean distance from the gas's level): 12 were lower by 0.2 to 1.3 eV, and 14 higher by 0.2 to 1.0. So the fastest rate at 250 °C moved over a hundredfold on 17 of 75 faces. Both searches share their potentials and their rules for sites, and can miss the same path. These are calculated steps on ideal slabs, and no forecast of whether or where a film grows, even where the methods agree. A rule that we built on such steps called 22 of 50 published cases of selective deposition rightly (44%), where always saying “no selectivity” gets 25."], "members": [{"member": "amorphous HfO₂ with 6.7 OH per nm²", "r²SCAN+rVV10": -0.75, "rev-vdW-DF2": -0.61, "optB88-vdW": -0.98, "HSE06-D3(BJ)": -0.61}, {"member": "amorphous Si₃N₄ with 4.3 NH₂ and 4.3 NH per nm²", "r²SCAN+rVV10": -0.72, "rev-vdW-DF2": -0.58, "optB88-vdW": -0.93, "HSE06-D3(BJ)": -0.6}, {"member": "bare Cu(111)", "r²SCAN+rVV10": -0.68, "rev-vdW-DF2": -0.53, "optB88-vdW": -0.85}, {"member": "bare Ru(0001)", "r²SCAN+rVV10": -0.83, "rev-vdW-DF2": -0.7, "optB88-vdW": -1.05}, {"member": "bare W(110)", "r²SCAN+rVV10": -1.06, "rev-vdW-DF2": -0.82, "optB88-vdW": -1.17}], "agreement": {"margin": 0.1, "all methods": {"on_each_member's_sign": {"agree": 5, "disagree": 0}, "on_each_pair's_order": {"agree": 6, "disagree": 0, "too_close_to_tell": 4}}, "rev-vdW-DF2 against r²SCAN+rVV10": {"on_each_member's_sign": {"agree": 5, "disagree": 0}, "on_each_pair's_order": {"agree": 6, "disagree": 0, "too_close_to_tell": 4}, "mean_difference": 0.16, "mean_absolute_difference_as_percent_of_the_mean_size": 19.8, "mean_absolute_difference_in_changes_between_members_as_percent_of_their_mean_size": 26.4}, "optB88-vdW against r²SCAN+rVV10": {"on_each_member's_sign": {"agree": 5, "disagree": 0}, "on_each_pair's_order": {"agree": 6, "disagree": 0, "too_close_to_tell": 4}, "mean_difference": -0.188, "mean_absolute_difference_as_percent_of_the_mean_size": 23.3, "mean_absolute_difference_in_changes_between_members_as_percent_of_their_mean_size": 33.3}, "HSE06-D3(BJ) against r²SCAN+rVV10": {"on_each_member's_sign": {"agree": 2, "disagree": 0}, "on_each_pair's_order": {"agree": 0, "disagree": 0, "too_close_to_tell": 1}, "mean_difference": 0.13, "mean_absolute_difference_as_percent_of_the_mean_size": 17.7, "mean_absolute_difference_in_changes_between_members_as_percent_of_their_mean_size": null}}}, {"quantity": "the energy of the fastest reaction's top on the full layer, from the reactants, in eV", "methods_and_checks": ["Plane-wave PAW DFT on slabs in the DFT code. Learned potentials proposed the structures, r²SCAN+rVV10 converged them, and any other method is a single point on those. Energies have no zero-point terms. Each member has the fastest of its searched reactions, by transition-state theory at 250 °C and 10 Pa, so the sort can change along the series. A product can fall back until its by-product leaves, or until a further step uses it up, which is assumed to take a second. An H atom that splits off an arriving molecule on a metal is assumed not to return. The layer is one packing in a small periodic cell, on an ideal slab, and a missing molecule repeats in every cell. A real layer has a range of gaps, and boundaries and dirt, and can spread aside to make room. A co-reactant can also change it, as by hydrolysing a silane's remaining ligands. So these numbers don't say whether a real film grows. No barrier in a layer has been checked against a measurement. Forty cases on layers were searched again, from another seed and with twice the effort. In r²SCAN+rVV10, 76 bound states moved by 0.06 eV on average (5% of the binding), and three were lower by 0.2 to 0.9 eV. 126 reactions' tops moved by 0.15 eV (13% of their mean distance from the gas's level): 12 were lower by 0.2 to 1.3 eV, and 14 higher by 0.2 to 1.0. So the fastest rate at 250 °C moved over a hundredfold on 17 of 75 faces. Both searches share their potentials and their rules for sites, and can miss the same path. These are calculated steps on ideal slabs, and no forecast of whether or where a film grows, even where the methods agree. A rule that we built on such steps called 22 of 50 published cases of selective deposition rightly (44%), where always saying “no selectivity” gets 25."], "members": [{"member": "amorphous HfO₂ with 6.7 OH per nm²", "note": "[C₅HF₆O₂]* + HfCp(NMe₂)₃ → NMe₂* + [C₅HF₆O₂]Hf(C₅H₅)(NMe₂)₂*, where the inhibitor's group is in square brackets. Its top is a constrained structure, and no saddle. Somewhere on its path other bonds changed too, or an inhibitor was pushed up.", "rev-vdW-DF2": 3.77, "optB88-vdW": 3.27, "HSE06-D3(BJ)": 4.03}, {"member": "amorphous Si₃N₄ with 4.3 NH₂ and 4.3 NH per nm²", "note": "N–H* + HfCp(NMe₂)₃ → N–Hf(C₅H₅)(NMe₂)₂* + HNMe₂.", "r²SCAN+rVV10": 1.13, "rev-vdW-DF2": 1.53, "optB88-vdW": 1.02, "HSE06-D3(BJ)": 1.4}, {"member": "bare Cu(111)", "note": "HfCp(NMe₂)₃ → C₁₁H₂₂HfN₃* + H*, by C–H scission. Its product has a HfC₁₁H₂₂N₃ with no bond to the face or the layer. Whether that would stay wasn't calculated. Somewhere on its path inhibitors have moved across the face, with no barrier calculated for that.", "r²SCAN+rVV10": 0.61, "rev-vdW-DF2": 0.97, "optB88-vdW": 0.51}, {"member": "bare Ru(0001)", "note": "HfCp(NMe₂)₃ → C₁₁H₂₂HfN₃* + H*, by C–H scission. Its product has a HfC₁₁H₂₂N₃ with no bond to the face or the layer. Whether that would stay wasn't calculated. Somewhere on its path inhibitors have moved across the face, with no barrier calculated for that.", "r²SCAN+rVV10": -0.14, "rev-vdW-DF2": 0.1, "optB88-vdW": -0.34}, {"member": "bare W(110)", "note": "HfCp(NMe₂)₃ → C₁₁H₂₂HfN₃* + H*, by C–H scission. Its product has a HfC₁₁H₂₂N₃ with no bond to the face or the layer. Whether that would stay wasn't calculated.", "r²SCAN+rVV10": -0.56, "rev-vdW-DF2": -0.27, "optB88-vdW": -0.57}]}, {"quantity": "the whole precursor's adsorption energy on the layer with one molecule missing, in eV", "methods_and_checks": ["Plane-wave PAW DFT on slabs in the DFT code. Learned potentials proposed the structures, r²SCAN+rVV10 converged them, and any other method is a single point on those. Energies have no zero-point terms. Each member has the fastest of its searched reactions, by transition-state theory at 250 °C and 10 Pa, so the sort can change along the series. A product can fall back until its by-product leaves, or until a further step uses it up, which is assumed to take a second. An H atom that splits off an arriving molecule on a metal is assumed not to return. The layer is one packing in a small periodic cell, on an ideal slab, and a missing molecule repeats in every cell. A real layer has a range of gaps, and boundaries and dirt, and can spread aside to make room. A co-reactant can also change it, as by hydrolysing a silane's remaining ligands. So these numbers don't say whether a real film grows. No barrier in a layer has been checked against a measurement. Forty cases on layers were searched again, from another seed and with twice the effort. In r²SCAN+rVV10, 76 bound states moved by 0.06 eV on average (5% of the binding), and three were lower by 0.2 to 0.9 eV. 126 reactions' tops moved by 0.15 eV (13% of their mean distance from the gas's level): 12 were lower by 0.2 to 1.3 eV, and 14 higher by 0.2 to 1.0. So the fastest rate at 250 °C moved over a hundredfold on 17 of 75 faces. Both searches share their potentials and their rules for sites, and can miss the same path. These are calculated steps on ideal slabs, and no forecast of whether or where a film grows, even where the methods agree. A rule that we built on such steps called 22 of 50 published cases of selective deposition rightly (44%), where always saying “no selectivity” gets 25."], "members": [{"member": "amorphous HfO₂ with 6.7 OH per nm²", "r²SCAN+rVV10": -1.02, "rev-vdW-DF2": -0.82, "optB88-vdW": -1.32, "HSE06-D3(BJ)": -1.0}, {"member": "amorphous Si₃N₄ with 4.3 NH₂ and 4.3 NH per nm²", "r²SCAN+rVV10": -1.16, "rev-vdW-DF2": -0.97, "optB88-vdW": -1.4, "HSE06-D3(BJ)": -1.14}, {"member": "bare Cu(111)", "r²SCAN+rVV10": -1.24, "rev-vdW-DF2": -0.91, "optB88-vdW": -1.43}, {"member": "bare Ru(0001)", "r²SCAN+rVV10": -2.55, "rev-vdW-DF2": -2.12, "optB88-vdW": -2.29}, {"member": "bare W(110)", "r²SCAN+rVV10": -2.76, "rev-vdW-DF2": -2.33, "optB88-vdW": -2.39}], "agreement": {"margin": 0.1, "all methods": {"on_each_member's_sign": {"agree": 5, "disagree": 0}, "on_each_pair's_order": {"agree": 6, "disagree": 0, "too_close_to_tell": 4}}, "rev-vdW-DF2 against r²SCAN+rVV10": {"on_each_member's_sign": {"agree": 5, "disagree": 0}, "on_each_pair's_order": {"agree": 8, "disagree": 0, "too_close_to_tell": 2}, "mean_difference": 0.316, "mean_absolute_difference_as_percent_of_the_mean_size": 18.1, "mean_absolute_difference_in_changes_between_members_as_percent_of_their_mean_size": 14.6}, "optB88-vdW against r²SCAN+rVV10": {"on_each_member's_sign": {"agree": 5, "disagree": 0}, "on_each_pair's_order": {"agree": 7, "disagree": 0, "too_close_to_tell": 3}, "mean_difference": -0.02, "mean_absolute_difference_as_percent_of_the_mean_size": 15.6, "mean_absolute_difference_in_changes_between_members_as_percent_of_their_mean_size": 37.8}, "HSE06-D3(BJ) against r²SCAN+rVV10": {"on_each_member's_sign": {"agree": 2, "disagree": 0}, "on_each_pair's_order": {"agree": 1, "disagree": 0}, "mean_difference": 0.02, "mean_absolute_difference_as_percent_of_the_mean_size": 1.8, "mean_absolute_difference_in_changes_between_members_as_percent_of_their_mean_size": 0.0}}}, {"quantity": "the energy of the fastest reaction's top on the layer with one molecule missing, from the reactants, in eV", "methods_and_checks": ["Plane-wave PAW DFT on slabs in the DFT code. Learned potentials proposed the structures, r²SCAN+rVV10 converged them, and any other method is a single point on those. Energies have no zero-point terms. Each member has the fastest of its searched reactions, by transition-state theory at 250 °C and 10 Pa, so the sort can change along the series. A product can fall back until its by-product leaves, or until a further step uses it up, which is assumed to take a second. An H atom that splits off an arriving molecule on a metal is assumed not to return. The layer is one packing in a small periodic cell, on an ideal slab, and a missing molecule repeats in every cell. A real layer has a range of gaps, and boundaries and dirt, and can spread aside to make room. A co-reactant can also change it, as by hydrolysing a silane's remaining ligands. So these numbers don't say whether a real film grows. No barrier in a layer has been checked against a measurement. Forty cases on layers were searched again, from another seed and with twice the effort. In r²SCAN+rVV10, 76 bound states moved by 0.06 eV on average (5% of the binding), and three were lower by 0.2 to 0.9 eV. 126 reactions' tops moved by 0.15 eV (13% of their mean distance from the gas's level): 12 were lower by 0.2 to 1.3 eV, and 14 higher by 0.2 to 1.0. So the fastest rate at 250 °C moved over a hundredfold on 17 of 75 faces. Both searches share their potentials and their rules for sites, and can miss the same path. These are calculated steps on ideal slabs, and no forecast of whether or where a film grows, even where the methods agree. A rule that we built on such steps called 22 of 50 published cases of selective deposition rightly (44%), where always saying “no selectivity” gets 25."], "members": [{"member": "amorphous HfO₂ with 6.7 OH per nm²", "note": "O–H* + HfCp(NMe₂)₃ → O–Hf(C₅H₅)(NMe₂)₂* + HNMe₂. Its top is a constrained structure, and no saddle. Somewhere on its path other bonds changed too, or an inhibitor was pushed up.", "r²SCAN+rVV10": -0.18, "rev-vdW-DF2": 0.34, "optB88-vdW": -0.29, "HSE06-D3(BJ)": 0.14}, {"member": "amorphous Si₃N₄ with 4.3 NH₂ and 4.3 NH per nm²", "note": "N–H* + HfCp(NMe₂)₃ → N–Hf(C₅H₅)(NMe₂)₂* + HNMe₂.", "r²SCAN+rVV10": -0.45, "rev-vdW-DF2": -0.25, "optB88-vdW": -0.65, "HSE06-D3(BJ)": -0.45}, {"member": "bare Cu(111)", "note": "HfCp(NMe₂)₃ → C₁₁H₂₂HfN₃* + H*, by C–H scission. Its product has a HfC₁₁H₂₂N₃ with no bond to the face or the layer. Whether that would stay wasn't calculated. Somewhere on its path inhibitors have moved across the face, with no barrier calculated for that.", "r²SCAN+rVV10": -0.64, "rev-vdW-DF2": -0.32, "optB88-vdW": -0.78}, {"member": "bare Ru(0001)", "note": "HfCp(NMe₂)₃ → C₁₁H₂₂HfN₃* + H*, by C–H scission. Its product has a HfC₁₁H₂₂N₃ with no bond to the face or the layer. Whether that would stay wasn't calculated.", "r²SCAN+rVV10": -1.57, "rev-vdW-DF2": -1.23, "optB88-vdW": -1.49}, {"member": "bare W(110)", "note": "HfCp(NMe₂)₃ → C₁₁H₂₂HfN₃* + H*, by C–H scission.", "r²SCAN+rVV10": -1.68, "rev-vdW-DF2": -1.23, "optB88-vdW": -1.23}], "agreement": {"margin": 0.1, "all methods": {"on_each_member's_sign": {"agree": 4, "disagree": 1}, "on_each_pair's_order": {"agree": 8, "disagree": 1, "too_close_to_tell": 1}}, "rev-vdW-DF2 against r²SCAN+rVV10": {"on_each_member's_sign": {"agree": 4, "disagree": 1}, "on_each_pair's_order": {"agree": 8, "disagree": 0, "too_close_to_tell": 2}, "mean_difference": 0.366, "mean_absolute_difference_as_percent_of_the_mean_size": 40.5, "mean_absolute_difference_in_changes_between_members_as_percent_of_their_mean_size": 18.7}, "optB88-vdW against r²SCAN+rVV10": {"on_each_member's_sign": {"agree": 5, "disagree": 0}, "on_each_pair's_order": {"agree": 9, "disagree": 1}, "mean_difference": 0.016, "mean_absolute_difference_as_percent_of_the_mean_size": 21.7, "mean_absolute_difference_in_changes_between_members_as_percent_of_their_mean_size": 36.9}, "HSE06-D3(BJ) against r²SCAN+rVV10": {"on_each_member's_sign": {"agree": 1, "disagree": 1}, "on_each_pair's_order": {"agree": 1, "disagree": 0}, "mean_difference": 0.16, "mean_absolute_difference_as_percent_of_the_mean_size": 50.8, "mean_absolute_difference_in_changes_between_members_as_percent_of_their_mean_size": 118.5}}}]}